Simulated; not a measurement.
{"formula": "Pt5In2S6", "space_group": "P2_1/c", "property": "effective masses", "method": {"name": "r²SCAN without spin–orbit coupling or phonons, as the bare bands' conductivity masses, averaged over each edge's carriers at 300 K", "program": "The DFT code and BoltzTraP2 26.3.1"}, "notes": ["A carrier's mass is the harmonic mean over directions.", "The distance to the next band is the least at one k-point, among the states within 0.1 eV of the edge.", "Spin–orbit coupling on its heavy atoms can change the masses markedly.", "Coordinates of k are in the reciprocal axes of the conventional cell."], "caution": "Some of these results are doubtful; see the notes after them.", "structure": {"cell": {"a": 6.904, "b": 6.987, "c": 12.383, "beta": 115.91}, "sites": [["Pt", "2a", 0, 0, 0], ["Pt", "4e", -0.0012, 0.0852, 0.2676], ["Pt", "4e", 0.5005, 0.1759, 0.7416], ["In", "4e", 0.3211, 0.6791, 0.9402], ["S", "4e", 0.1642, 0.1466, 0.8881], ["S", "4e", 0.2552, 0.0766, 0.1896], ["S", "4e", 0.2556, 0.5733, 0.1578]], "relaxed_in": "r²SCAN", "starting_structure": "a guess, made by putting other elements into another crystal's structure, and relaxing or resizing it with learned potentials"}, "values": {"electron_mass_mₑ": 0.75, "electron_masses_by_direction_mₑ": {"at 8° from the normal to the bc plane": 0.47, "at 8° from c": 0.72, "along b": 2.1}, "electron_density_of_states_mass_mₑ": 2.0, "effective_density_of_conduction_states_at_300_K_per_cm3": 7.3e+19, "conduction_bottom_at": "near k = (0.42, 0, −0.63)", "distance_to_the_next_conduction_band_eV": 0.0, "hole_mass_mₑ": 0.23, "hole_masses_by_direction_mₑ": {"at 12° from a": 0.12, "along b": 0.36, "at 12° from the normal to the ab plane": 0.47}, "hole_density_of_states_mass_mₑ": 0.25, "effective_density_of_valence_states_at_300_K_per_cm3": 3.2e+18, "valence_top_at": "zone-boundary point k = (0.5, 0, 0)", "distance_to_the_next_valence_band_eV": 0.73}, "ground_state": {"method": "r²SCAN", "program": "dft", "energy_above_hull_meV_per_atom": 93, "magnetic_order": "none"}, "notes_on_the_results": {"notes": ["The gap of these bands, 0.30 eV, is well under HSE06's with spin–orbit coupling, 0.54, so a light band's mass is probably too light.", "The remaining notes are on the crystal's structure and ground state.", "In r²SCAN, a gap as narrow as this crystal's is often half the real one, or less."], "on_the_method": {"known_error": "These bands' gap is far from HSE06's, which our tests don't cover, and a light band's mass can then be off by a factor of two or more."}}, "run_times": {"this_property": ["r²SCAN single point with band energies, 6 runs (26 atoms, 48 k-points): from 29 s (bands at 32 k-points) to 1.8 min (bands at 258 k-points) on 16 vCPUs, summing to 6.4 min.", "BoltzTraP2, band interpolation and Boltzmann transport (26 atoms, 5 bands, 733 irreducible k-points): 13 s on 4 vCPUs (AMD EPYC).", "Together these used 1.7 vCPU-hours."]}}